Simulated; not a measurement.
{"series": "Ideal strengths of white-tin-type Sn", "what_changes": "the load", "about": "These values are gathered from the members' own records, and the series may have further members that aren't given here. A pair of members is compared in the methods that have both. The methods disagree on it if two put it in opposite orders, each by more than any stated margin, and it's otherwise too close to tell if one is within that margin. Signs are counted likewise. A percentage is null where the mean size is within the margin. Agreement between methods doesn't show that they're right.", "quantities": [{"quantity": "the peak stress, in GPa", "methods_and_checks": [{"for": ["tension along [0 0 1]", "tension along [1 0 0]", "tension along [1 1 0]"], "about": "The ideal strength is the first peak of the true stress against the engineering strain, along a path that keeps the cell's periodicity and the symmetry that the load leaves. It is an upper bound for a crystal with no defects, and real ones usually fail far below it. Each functional followed its own path in VASP 6.6.1 (a patched build). On the cases calculated so far, the main method missed its check against published measurements, most of them taken from abstracts or at second hand: the limit in tension should be at least the strength of the best whiskers, nanowires and sheets, and was 2.4 times that at the median of 31 axes. But it was over 10% below in 5, mostly fcc metals along [1 1 0], whose measurements are themselves doubtful. Over all, the order was right in 84% of the pairs whose measurements differ by over 30%."}, {"for": ["shear on (0 1 0) along [0 0 1]", "shear on (0 1 0) along [1 0 0]", "shear on (1 1 0) along [0 0 1]"], "about": "The ideal strength is the first peak of the true stress against the engineering strain, along a path that keeps the cell's periodicity and the symmetry that the load leaves. It is an upper bound for a crystal with no defects, and real ones usually fail far below it. Each functional followed its own path in VASP 6.6.1 (a patched build). On the cases calculated so far, the main method missed its check against published measurements, most of them taken from abstracts or at second hand: a crystal's lowest limit in shear differed from the stress at an indenter's first pop-in by 38% (1.9 GPa) at the median of 22 crystals, and was the higher in 12, and the order was right in 83% of the pairs whose measurements differ by over 30%."}], "members": [{"member": "tension along [0 0 1]", "note": "In r²SCAN the path becomes unstable at about 4.0% strain and 2.22 GPa, which is 55% of its highest stress, by a long elastic wave that runs along about (0.7, -0.7, 0) in x, y and z and moves the atoms along (0.7, 0.7, 0). Beyond that the crystal would leave this path. It may fail there, or turn into a less symmetric form that carries more, which wasn't followed.", "r2SCAN": 4.03, "PBEsol": 5.06, "RPBE": 3.51}, {"member": "tension along [1 0 0]", "note": "The peak in PBEsol and RPBE is under 1.5 GPa. The k-mesh can move a metal's stress by a few tenths of a GPa, so it is rough, and may be a ripple that hides a later peak. In RPBE the structure changes abruptly, or the stress dips, just past 1.0% strain and 0.1 GPa, so its highest stress may be another form's. The functionals peak at very different strains, so they may not fail in the same way.", "r2SCAN": 2.51, "PBEsol": 0.53, "RPBE": 0.1}, {"member": "tension along [1 1 0]", "r2SCAN": 5.35, "PBEsol": 4.02, "RPBE": 3.18}, {"member": "shear on (0 1 0) along [0 0 1]", "note": "The peak in r²SCAN, PBEsol and RPBE is under 1.5 GPa. The k-mesh can move a metal's stress by a few tenths of a GPa, so it is rough, and may be a ripple that hides a later peak. The functionals peak at very different strains, so they may not fail in the same way.", "r2SCAN": 1.49, "PBEsol": 1.41, "RPBE": 0.72}, {"member": "shear on (0 1 0) along [1 0 0]", "note": "In PBEsol the structure changes abruptly, or the stress dips, just past 7.4% strain and 1.61 GPa, so its highest stress may be another form's. In RPBE the structure changes abruptly, or the stress dips, just past 4.8% strain and 0.93 GPa, so its highest stress may be another form's.", "r2SCAN": 3.2}, {"member": "shear on (1 1 0) along [0 0 1]", "note": "In r²SCAN the path becomes unstable at about 8.6% strain and 1.99 GPa, which is 85% of its highest stress, by a long elastic wave that runs along about (-0.6, 0, 0.8) in x, y and z and moves the atoms along (0, 1, 0). Beyond that the crystal would leave this path. It may fail there, or turn into a less symmetric form that carries more, which wasn't followed. The peak in RPBE is under 1.5 GPa. The k-mesh can move a metal's stress by a few tenths of a GPa, so it is rough, and may be a ripple that hides a later peak.", "r2SCAN": 2.33, "PBEsol": 1.84, "RPBE": 1.3}]}, {"quantity": "the strain at the peak, in per cent", "methods_and_checks": [{"for": ["tension along [0 0 1]", "tension along [1 0 0]", "tension along [1 1 0]"], "about": "The ideal strength is the first peak of the true stress against the engineering strain, along a path that keeps the cell's periodicity and the symmetry that the load leaves. It is an upper bound for a crystal with no defects, and real ones usually fail far below it. Each functional followed its own path in VASP 6.6.1 (a patched build). On the cases calculated so far, the main method missed its check against published measurements, most of them taken from abstracts or at second hand: the limit in tension should be at least the strength of the best whiskers, nanowires and sheets, and was 2.4 times that at the median of 31 axes. But it was over 10% below in 5, mostly fcc metals along [1 1 0], whose measurements are themselves doubtful. Over all, the order was right in 84% of the pairs whose measurements differ by over 30%."}, {"for": ["shear on (0 1 0) along [0 0 1]", "shear on (0 1 0) along [1 0 0]", "shear on (1 1 0) along [0 0 1]"], "about": "The ideal strength is the first peak of the true stress against the engineering strain, along a path that keeps the cell's periodicity and the symmetry that the load leaves. It is an upper bound for a crystal with no defects, and real ones usually fail far below it. Each functional followed its own path in VASP 6.6.1 (a patched build). On the cases calculated so far, the main method missed its check against published measurements, most of them taken from abstracts or at second hand: a crystal's lowest limit in shear differed from the stress at an indenter's first pop-in by 38% (1.9 GPa) at the median of 22 crystals, and was the higher in 12, and the order was right in 83% of the pairs whose measurements differ by over 30%."}], "members": [{"member": "tension along [0 0 1]", "note": "In r²SCAN the path becomes unstable at about 4.0% strain and 2.22 GPa, which is 55% of its highest stress, by a long elastic wave that runs along about (0.7, -0.7, 0) in x, y and z and moves the atoms along (0.7, 0.7, 0). Beyond that the crystal would leave this path. It may fail there, or turn into a less symmetric form that carries more, which wasn't followed.", "r2SCAN": 15.0, "PBEsol": 16.2, "RPBE": 15.0}, {"member": "tension along [1 0 0]", "note": "The peak in PBEsol and RPBE is under 1.5 GPa. The k-mesh can move a metal's stress by a few tenths of a GPa, so it is rough, and may be a ripple that hides a later peak. In RPBE the structure changes abruptly, or the stress dips, just past 1.0% strain and 0.1 GPa, so its highest stress may be another form's. The functionals peak at very different strains, so they may not fail in the same way.", "r2SCAN": 4.7, "PBEsol": 2.5, "RPBE": 1.75}, {"member": "tension along [1 1 0]", "r2SCAN": 12.5, "PBEsol": 10.0, "RPBE": 10.0}, {"member": "shear on (0 1 0) along [0 0 1]", "note": "The peak in r²SCAN, PBEsol and RPBE is under 1.5 GPa. The k-mesh can move a metal's stress by a few tenths of a GPa, so it is rough, and may be a ripple that hides a later peak. The functionals peak at very different strains, so they may not fail in the same way.", "r2SCAN": 7.0, "PBEsol": 7.4, "RPBE": 4.4}, {"member": "shear on (0 1 0) along [1 0 0]", "note": "In PBEsol the structure changes abruptly, or the stress dips, just past 7.4% strain and 1.61 GPa, so its highest stress may be another form's. In RPBE the structure changes abruptly, or the stress dips, just past 4.8% strain and 0.93 GPa, so its highest stress may be another form's.", "r2SCAN": 15.8}, {"member": "shear on (1 1 0) along [0 0 1]", "note": "In r²SCAN the path becomes unstable at about 8.6% strain and 1.99 GPa, which is 85% of its highest stress, by a long elastic wave that runs along about (-0.6, 0, 0.8) in x, y and z and moves the atoms along (0, 1, 0). Beyond that the crystal would leave this path. It may fail there, or turn into a less symmetric form that carries more, which wasn't followed. The peak in RPBE is under 1.5 GPa. The k-mesh can move a metal's stress by a few tenths of a GPa, so it is rough, and may be a ripple that hides a later peak.", "r2SCAN": 12.2, "PBEsol": 11.3, "RPBE": 10.5}]}]}